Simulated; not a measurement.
{"formula": "BaYScO4", "space_group": "Pnma", "property": "band gap", "method": {"name": "HSE06, without phonons or spin–orbit coupling, but for the values that name the coupling", "program": "dft", "known_error": "In our tests on crystals other than halides to which it gave 4 to 6 eV, HSE06 missed 14 measured band gaps by 0.4 eV on average, nearly always too narrow, and 28 edges of absorption by as much, either way."}, "notes": ["HSE06's band edges were sought on its k-mesh, at points where the ground state's bands lie at or near their edges, and where its own levels pointed to a narrower gap. So a place that symmetry doesn't fix is usually taken from those bands, and is only rough.", "Coordinates of k are in the reciprocal axes of the conventional cell."], "values": {"band_gap_eV": 5.28, "gap_type": "indirect, but nearly direct", "valence_top_at": "Γ", "conduction_bottom_at": "near k = (0.33, 0, 0)", "least_direct_gap_eV": 5.29, "least_direct_gap_at": "near k = (0.33, 0, 0)", "band_gap_with_spin_orbit_eV": 5.28}, "structure": {"cell": {"a": 13.51, "b": 5.786, "c": 10.472}, "sites": [["Ba", "4c", 0.0897, 0.25, 0.1081], ["Ba", "4c", 0.2874, 0.25, 0.8314], ["Y", "4c", 0.0822, 0.25, 0.4822], ["Y", "4c", 0.3576, 0.25, 0.1869], ["Sc", "4c", 0.0312, 0.25, 0.7811], ["Sc", "4c", 0.3074, 0.25, 0.4758], ["O", "4c", 0.2054, 0.25, 0.3129], ["O", "4c", 0.4079, 0.25, 0.6239], ["O", "8d", 0.0094, 0.0046, 0.6362], ["O", "8d", 0.1142, 0.5008, 0.8665], ["O", "8d", 0.212, 0.0054, 0.554]], "relaxed_in": "r²SCAN", "starting_structure": "a guess, made by putting other elements into another crystal's structure, and relaxing or resizing it with learned potentials"}, "ground_state": {"method": "r²SCAN", "program": "dft", "energy_above_hull_meV_per_atom": 0, "band_gap_eV": 4.23, "magnetic_order": "none"}, "notes_on_the_results": {"notes": ["At their nearest, the two edges' k-points lie 0.16 Å⁻¹ apart.", "Spin–orbit coupling doesn't change the gap in r²SCAN on this structure, and so is taken not to change HSE06's."]}, "run_times": {"this_property": ["HSE06 single point with band energies (56 atoms, 8 k-points, bands at 6 k-points): 42 s on 32 vCPUs (AMD EPYC).", "r²SCAN+SOC single point with band energies (56 atoms, 16 k-points, with a search for the band edges over many further k-points): 89 s on 16 vCPUs (AMD EPYC).", "Together these used 46 vCPU-minutes.", "Of these, the runs added for a study of the band edges with spin–orbit coupling (methods run: r²SCAN+SOC) used 24 vCPU-minutes.", "A calculation may also rest on runs that weren't added for it."]}}